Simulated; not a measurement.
{"reaction": "Rh(hfac)(CO) + HCl → RhH(hfac)Cl(CO)", "what": "Oxidative addition in the gas: the metal inserts into the Cl–H bond of HCl.", "abbreviations": {"hfac": "hexafluoroacetylacetonate, C5HO2F6"}, "about": "One reaction of two uncharged molecules in the gas. The first is a precursor for atomic layer or chemical vapour deposition, a fragment of one or the product of its earlier exchanges, and the other a co-reactant, etchant, by-product or radical that it may meet. Such reactions run where doses overlap, and are only analogues of those on a surface. The reaction was listed by rule, so the same pair may react faster in another way, and its molecules may never have been made. Each is taken as a monomer, though some, such as BH3 and many of Al's, dimerise. Formulas show which atoms are joined, and no multiple bonds.", "method": {"program": "PySCF 2.15.1, in Gaussian basis sets with density fitting. Elements beyond Kr have scalar-relativistic core potentials, and lighter ones no relativity.", "search": "The learned potential OrbMol-v2 searched each molecule's shapes, conformers and spins. It sought the path from random guesses with the bonds half made, and by drawing the free molecules together, and followed each saddle down on both sides. Isomers of one complex are taken to interconvert freely.", "structures": "The lowest few forms of each molecule and the lowest path's saddles were relaxed in ωB97X-D3(BJ), in def2-TZVP with def2-SVP on C and H. So were that path's intermediates, and the reactants' complex and the deepest one where the potential binds them by over 34 kJ/mol, in one whole spin. That functional also gave the harmonic vibrations (by finite differences), the dipoles, the Mayer bond orders and the Hirshfeld charges, whose free atoms are spherical, spin-restricted Hartree–Fock ones.", "energies": "Single points on those structures in def2-TZVPD, with no counterpoise correction. ωB97M-V is the main method, and each molecule has the spin that is lowest in it. Open shells are unrestricted, and so is a singlet saddle, pair's complex or molecule with a partly filled d shell, where ωB97X-D3(BJ) finds that lower. Those states were tested for stability only in that functional, from which the others start. The d⁰ molecules of Cr, Ru and Os were tested too, unless a doubt says otherwise, but are taken as open shells only where all four functionals prefer that by 8 kJ/mol or more, since exact exchange favours it. Other singlet molecules are restricted and untested. r²SCAN has no exact exchange, and usually puts barriers too low. Spin–orbit coupling is left out, but for the levels of free O, OH and halogen atoms, which are from separate first-order PBE0 runs in our DFT code.", "thermal_terms": "Ideal gases at 1 bar, of rigid rotors with unscaled harmonic vibrations, each in one conformer. The entropy of modes under about 100 cm⁻¹ is damped by Grimme's formula. All the methods share these terms.", "rates": "Transition-state theory from the free reactants over each saddle, with Eckart's tunnelling. That is in series with their meeting, as hard spheres 5 Å across, and with the products' parting, by detailed balance with such a meeting (or for a single product, with its falling apart at kT/h). They're forward rates, in the limit of high pressure, with any complex in a steady state. An error of 10 kJ/mol changes one eightfold at 300 °C. The shared entropies' error can be tenfold too, and isn't in the spread."}, "known_errors": ["Against measurements on small molecules, ωB97M-V missed three of our five marks. Its reaction enthalpies are off by 7 kJ/mol on average (8%) in 27 cases with no transition metal, which passed, and by 20 (24%) in 14 with one, which missed. Its 16 rates of abstraction are off threefold on average, which passed. Its 12 other rates are off twentyfold, and their changes between like cases by 106%, which missed. The worst are its only two of transition metals: Ti(NMe2)4 with NH3 is ten million times too slow, for no known reason, and Fe(CO)4 with H2, which changes spin, 20,000 times too fast. Its 20 activation energies are off by 7 kJ/mol (42%), which missed. In that order CCSD(T), which lacks that Ti case, is off by 6%, 16%, elevenfold, eightfold and 21%. Four more cases have no calculated rate. Nearly all the rates are of silanes and germanes, and none is of Mo, W, Ru, Rh or Ir, nor of an exchange between centres, a silylation, an addition to an oxo or a transfer of O.", "In 47 random cases with a rate, most of them small, a separate search from other random starts gave one over ten times higher in 1 (2%), by 300,000 times, and over ten times lower in 2.", "DFT refines only the potential's lowest saddle for a stage, unless that fails. "], "molecules": {"Rh(hfac)(CO)": {"spin": "singlet", "other_spins_over_it_kJ_mol": {"triplet": {"ωB97M-V": 22.5, "PW6B95-D3(BJ)": 30.1, "PBE0-D3(BJ)": 24.9, "r²SCAN-D4": 31.2}}, "charges_e": ["Rh +0.31"], "dipole_D": 1.5, "symmetry_number": 1}, "HCl": {"spin": "singlet", "reacting_bonds": ["Cl–H 1.28 Å, order 0.99"], "charges_e": ["Cl -0.13"], "dipole_D": 1.26, "symmetry_number": 1}, "RhH(hfac)Cl(CO)": {"spin": "singlet", "reacting_bonds": ["Rh–Cl 2.26 Å, order 1.00", "Rh–H 1.49 Å, order 0.97"], "charges_e": ["Rh +0.44"], "dipole_D": 3.0, "symmetry_number": 1}}, "the_parted_bond_in_the_product": "Cl–H 2.73 Å, order 0.02", "reaction_enthalpy_at_298_K_kJ_mol": {"ωB97M-V": -106.3, "PW6B95-D3(BJ)": -102.1, "PBE0-D3(BJ)": -112.2, "r²SCAN-D4": -137.3, "range": "35.2 kJ/mol, 31% of their mean size", "signs": "agree"}, "of_which_zero_point_kJ_mol": 9.3, "reaction_entropy_at_298_K_J_mol_K": -144.1, "ωB97M-V_reaction_free_energy_at_1_bar_kJ_mol": {"100 °C": -52.2, "200 °C": -37.4, "300 °C": -22.6, "400 °C": -8.0}, "paths": [{"whole_spin": "singlet", "tries": 104, "path": "The lowest found. A lower one may exist.", "stages": [{"imaginary_mode_cm-1": "355i", "enthalpy_over_the_free_reactants_at_298_K_kJ_mol": {"ωB97M-V": -67.8, "PW6B95-D3(BJ)": -69.5, "PBE0-D3(BJ)": -75.5, "r²SCAN-D4": -88.9, "range": "21.1 kJ/mol, 28% of their mean size", "signs": "agree"}, "of_which_zero_point_kJ_mol": 2.4, "entropy_at_298_K_J_mol_K": -138.2, "parting": ["Cl–H 1.34 Å, order 0.81"], "forming": ["Rh–Cl 2.42 Å, order 0.52", "Rh–H 2.00 Å, order 0.18"], "charge_on_the_first_reactants_atoms_e": -0.11, "structure_Å": "Rh 0.00 0.00 0.00; C 0.30 1.60 0.89; O 0.48 2.58 1.44; O -0.35 -1.75 -0.97; C 0.34 -2.19 -1.92; C 1.47 -1.62 -2.51; H 1.96 -2.14 -3.33; C 2.00 -0.39 -2.09; O 1.59 0.37 -1.17; C 3.25 0.17 -2.80; F 3.70 -0.64 -3.77; F 2.96 1.36 -3.36; F 4.24 0.36 -1.91; C -0.18 -3.54 -2.47; F -1.41 -3.38 -2.98; F -0.25 -4.45 -1.48; F 0.60 -4.04 -3.44; Cl -2.01 -0.47 1.26; H -1.98 0.21 0.10"}, {"imaginary_mode_cm-1": "462i", "enthalpy_over_the_free_reactants_at_298_K_kJ_mol": {"ωB97M-V": -68.6, "PW6B95-D3(BJ)": -71.2, "PBE0-D3(BJ)": -82.1, "r²SCAN-D4": -103.2, "range": "34.6 kJ/mol, 43% of their mean size", "signs": "agree"}, "of_which_zero_point_kJ_mol": 1.3, "entropy_at_298_K_J_mol_K": -146.2, "parting": ["Cl–H 1.55 Å, order 0.51"], "forming": ["Rh–Cl 2.34 Å, order 0.68", "Rh–H 1.64 Å, order 0.52"], "charge_on_the_first_reactants_atoms_e": 0.05, "structure_Å": "Rh 0.00 0.00 0.00; C 0.15 0.57 1.77; O 0.24 0.91 2.85; O -0.17 -0.60 -1.94; C 0.62 -1.39 -2.52; C 1.78 -1.98 -2.02; H 2.36 -2.64 -2.67; C 2.23 -1.76 -0.72; O 1.72 -1.05 0.19; C 3.54 -2.44 -0.25; F 4.12 -3.15 -1.22; F 4.41 -1.52 0.18; F 3.27 -3.28 0.77; C 0.19 -1.68 -3.98; F 0.20 -0.54 -4.69; F -1.04 -2.19 -4.00; F 1.02 -2.55 -4.58; Cl -2.06 1.08 -0.24; H -1.59 -0.30 0.26"}], "lowest_complexes_found": [{"what": "the reactants' complex", "enthalpy_over_the_free_reactants_at_298_K_kJ_mol": {"ωB97M-V": -83.6, "PW6B95-D3(BJ)": -82.7, "PBE0-D3(BJ)": -87.3, "r²SCAN-D4": -94.7, "range": "12.0 kJ/mol, 14% of their mean size", "signs": "agree"}, "entropy_at_298_K_J_mol_K": -141.4, "parting": ["Cl–H 1.29 Å, order 0.93"], "forming": ["Rh–Cl 2.38 Å, order 0.48", "Rh–H 2.77 Å, order 0.00"], "charge_on_the_first_reactants_atoms_e": -0.21}, {"what": "an intermediate with both the old and the new bonds", "enthalpy_over_the_free_reactants_at_298_K_kJ_mol": {"ωB97M-V": -66.1, "PW6B95-D3(BJ)": -68.5, "PBE0-D3(BJ)": -76.8, "r²SCAN-D4": -94.0, "range": "27.9 kJ/mol, 37% of their mean size", "signs": "agree"}, "entropy_at_298_K_J_mol_K": -138.4, "parting": ["Cl–H 1.40 Å, order 0.70"], "forming": ["Rh–Cl 2.39 Å, order 0.57", "Rh–H 1.80 Å, order 0.31"], "charge_on_the_first_reactants_atoms_e": -0.05}]}], "rates": {"°C": [100, 200, 300, 400], "log10_rate_constant_cm3_per_molecule_and_s": {"ωB97M-V": [-9.4, -9.4, -9.3, -9.4], "PW6B95-D3(BJ)": [-9.4, -9.4, -9.3, -9.3], "PBE0-D3(BJ)": [-9.4, -9.4, -9.3, -9.3], "r²SCAN-D4": [-9.4, -9.4, -9.3, -9.3], "range": [0.0, 0.0, 0.0, 0.1]}, "ωB97M-V_log10_chance_per_collision": [0.0, 0.0, 0.0, -0.1], "ωB97M-V_limited_at_300_°C_by": "the reactants' meeting, so this is only a ceiling, and the need to line up can make the real rate far lower", "ωB97M-V_tunnelling_factor_at_the_highest_saddle": [1.0, 1.0, 1.0, 1.0]}, "doubts": ["A single product has to lose its energy in collisions, so at a reactor's low pressure the rate can be far lower, or the product may fall apart in another way.", "Some of these results are doubtful; see the notes after them."], "notes_on_the_results": {"doubts": ["Its highest saddle lies below the free reactants in electronic energy, where transition-state theory overstates the rate. No barrier was sought on the way into the complex before it."]}, "run_times": ["search over shapes, conformers and spins, with the learned potential OrbMol-v2, 3 runs (2 to 19 atoms): 10 to 141 s each on 4 vCPUs (AMD EPYC, Intel Xeon).", "ωB97X-D3(BJ) relaxations and vibrations, and single points in four functionals, in PySCF (17 atoms): 8,843 s on 16 vCPUs (AMD EPYC).", "ωB97X-D3(BJ) relaxations and vibrations, and single points in four functionals, in PySCF (2 atoms): 8 s on 4 vCPUs (AMD EPYC).", "ωB97X-D3(BJ) relaxations and vibrations, and single points in four functionals, in PySCF (19 atoms): 3,231 s on 32 vCPUs (Intel Xeon).", "search for a reaction's path, with the learned potential OrbMol-v2 (19 atoms): 712 s on 16 vCPUs (AMD EPYC).", "ωB97X-D3(BJ) saddle search and vibrations, and single points in four functionals, in PySCF, 2 runs (19 atoms): 2,160 to 2,838 s each on 32 vCPUs (AMD EPYC, Intel Xeon).", "ωB97X-D3(BJ) relaxation of a complex, its vibrations, and single points in four functionals, in PySCF, 2 runs (19 atoms): 3,456 to 3,688 s each on 32 vCPUs (AMD EPYC)."]}